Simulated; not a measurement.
{"material": "I4/mmm In(001) on Pbca HfO₂(010)", "family": "metals on semiconductors and insulators", "design": {"substrate": "HfO2 Pbca", "film": "In", "fit": 1}, "method": "One abrupt interface between two stoichiometric slabs in vacuum, at 0 K, with the film strained to the substrate. Each crystal was relaxed beforehand in r²SCAN+rVV10 in VASP. The learned potential PET-MAD ranked its faces and endings, and with D3 chose the arrangement, and but for a ferromagnet set the film's thinning and inner displacements and each slab's far face, which DFT holds as they are. r²SCAN+rVV10 in our DFT code (PAW, 480 eV, dipole correction) relaxed up to 6 Å on each side of the interface, and the same atoms of each slab alone, for up to three pairs of endings. The values are those of the pair with the highest work of separation less what its two cuts cost in the potential. Band edges are those of the unstrained bulk crystals in HSE06, plus any spin–orbit shift from r²SCAN in VASP, lined up by the atoms' potentials in each slab's middle, and followed to the interface along any field there.", "check_against_measurements": {"summary": "The barriers were compared with published measurements on 249 pairs, whatever face was measured and with a pair's two barriers related by its measured gap, and were 0.45 eV off for electrons and 0.53 for holes (root mean square), with the largest misses on wide gaps. Their differences between two substrates under one metal beat predicting none, though for electrons only narrowly without the gaps of over 5 eV, but those between two metals on one substrate didn't: they were 0.44 eV off against 0.38, though 70% of those measured at 0.2 eV or more had the right sign. The works were compared with those of 62 pairs, mostly from liquid drops on ceramics or glass and then raised by 28% (the median by which the solid metals' calculated surface energies exceed their liquids' measured surface tensions), and were 0.76 J/m² too high on average, most of all on nitrides, SiC and diamond, and their differences were worse than predicting none (1.04 against 0.54 J/m²). The dipole is unchecked. Where two metals' barriers were calculated to differ by 0.65 eV or more, the measured difference was typically a third of that, so a ranking of metals is the calculation's, and may not hold in real contacts. The 25 electron barriers that were calculated at 0.6 eV or less, with 1.5 eV or more for holes, were 0.5 eV too low on average. About a fifth of the library was added after this comparison: most of its magnets, ordered alloys and semimetals, every crystal of over 24 atoms, and those with Pr, Nd or a noble gas. Eleven electron barriers with those metals, seven of them Cr's, were then 0.77 eV off, or 0.43 without Cr on BN, which was 2.2 eV too low. Three more were stopped unfinished.", "properties": {"electron barrier": {"bar": "missed, with an error in a change of substrate of 0.63 eV, against a bar of 0.40 and 1.31 for predicting no change", "least_change_taken_as_resolved": "0.65 eV"}, "hole barrier": {"bar": "missed, with an error in a change of substrate of 0.80 eV, against a bar of 0.40 and 1.71 for predicting no change", "least_change_taken_as_resolved": "0.8 eV"}}, "failed": {"a barrier's change between two metals on one substrate": "an error of 0.44 eV, against a bar of 0.40 and 0.38 for predicting no change", "work of separation": "an error in a change of 1.04 J/m², against a bar of 0.45 and 0.54 for predicting no change"}}, "warnings": ["Nothing tests whether the two crystals would react, or whether this interface could be grown. Other faces, endings or oxygen contents can give very different values."], "caution": "Some of these results are doubtful; see the notes after them.", "substrate": {"formula": "HfO2", "space_group": "Pbca", "face": "(010)", "cells_in_the_ending": 1, "outer_planes_before_relaxing": "O₂, Hf₂ at 0.9 Å, O₂ at 1.8 Å, O₂ at 2.3 Å", "hse06_gap_eV": 6.01, "spin_orbit_coupling_included": true, "bare_ionisation_energy_eV": 8.65, "bare_electron_affinity_eV": 2.64}, "film": {"formula": "In", "space_group": "I4/mmm", "face": "(001)", "cells_in_the_ending": 1, "outer_planes_before_relaxing": "In, In at 2.4 Å", "bare_work_function_eV": 3.91}, "fit": "5 cells of In(001) on 2 of HfO₂(010), with [2-10] along [10-1], in 52.5 Å² and 121 atoms; the film is strained by −0.3% and −3.7% in the plane and +4.5% along its normal", "values": {"electron_barrier_eV": 1.44, "hole_barrier_eV": 4.57, "work_of_separation_J_per_m2": 0.76, "shortest_distance_across_A": 2.25, "interface_dipole_eV": -0.16}, "standard_errors": {}, "definitions": {"electron_barrier_eV": "The substrate's conduction edge less the Fermi level.", "hole_barrier_eV": "The Fermi level less the substrate's valence edge.", "work_of_separation_J_per_m2": "The energy to part the interface into two relaxed slabs, with the film still strained.", "shortest_distance_across_A": "The shortest distance between an atom of the substrate and one of the film.", "interface_dipole_eV": "How far joining raises the film's levels against the substrate's, from where a common vacuum level puts them."}, "search": ["the learned potential PET-MAD, with D3's dispersion, relaxed 32 placings, and has a work of separation of 0.84 J/m² for this one", "HfO₂ ends, before relaxing and in one cell of its face, in O₂, Hf₂ at 0.9 Å, O₂ at 1.8 Å, O₂ at 2.3 Å"], "other_endings": [], "bonding": "shortest distance across 2.25 Å (In–O, the film's atom first); contacts within 1.17 times their covalent radii and 0.7 Å of both atoms' shortest: In–O 5.7 per nm² at 2.25–2.30 Å, In–Hf 1.9 per nm² at 3.41 Å", "structure": {"cell_A": [[5.037, 5.214, 0.0], [-5.037, 5.214, 0.0], [0.0, 0.0, 44.8]], "symbols": "O O Hf Hf O O O O Hf Hf O O O O Hf Hf O O O O Hf Hf O O O O Hf Hf O O O O Hf Hf O O O O Hf Hf O O O O Hf Hf O O O O Hf Hf O O O O Hf Hf O O O O Hf Hf O O O O Hf Hf O O O O Hf Hf O O O O Hf Hf O O O O Hf Hf O O O O Hf Hf O O In In In In In In In In In In In In In In In In In In In In In In In In In", "substrate_atoms": 96, "positions_from_the_learned_potential_A": [[-0.46, 9.62, 6.87], [2.06, 3.42, 6.86], [-1.35, 8.16, 7.87], [1.17, 4.88, 7.87], [-2.55, 6.41, 8.68], [-0.03, 1.41, 8.68], [2.56, 3.92, 9.29], [0.04, 9.11, 9.29], [1.27, 2.38, 10.13], [-1.25, 5.45, 10.13], [0.63, 0.66, 11.07], [-1.88, 7.16, 11.07], [3.17, 4.57, 11.88], [0.65, 3.25, 11.89], [-1.23, 8.0, 12.83], [1.29, 5.03, 12.83], [-0.01, 6.46, 13.74], [-2.53, 6.58, 13.74], [0.01, 3.97, 14.21], [2.53, 3.85, 14.21], [1.23, 2.42, 15.12], [-1.29, 5.4, 15.12], [-3.18, 5.86, 16.06], [-0.66, 7.18, 16.06], [4.37, 4.57, 16.88], [1.86, 3.25, 16.88], [-1.29, 8.0, 17.81], [1.23, 5.03, 17.81], [-2.51, 6.46, 18.72], [0.01, 1.36, 18.72], [2.51, 3.97, 19.19], [-0.01, 9.06, 19.19], [1.29, 2.42, 20.11], [-1.23, 5.4, 20.11], [0.63, 0.66, 21.09], [-1.88, 7.16, 21.09], [3.15, 4.55, 21.9], [0.63, 3.27, 21.88], [-1.23, 8.02, 22.8], [1.28, 5.0, 22.79], [0.04, 6.5, 23.73], [-2.48, 6.53, 23.72], [0.01, 3.99, 24.25], [2.53, 3.82, 24.29], [1.23, 2.33, 25.09], [-1.28, 5.46, 25.11], [-2.92, 6.08, 26.14], [-0.4, 6.96, 26.15], [-0.46, 4.41, 6.87], [-2.98, 3.42, 6.86], [-1.35, 2.94, 7.87], [-3.86, 4.88, 7.87], [2.49, 6.41, 8.68], [-0.03, 6.62, 8.68], [-2.48, 3.92, 9.29], [0.04, 3.9, 9.29], [1.27, 7.59, 10.13], [3.79, 5.45, 10.13], [0.63, 5.87, 11.07], [3.15, 7.16, 11.07], [-1.86, 4.57, 11.88], [0.65, 8.46, 11.89], [-1.23, 2.79, 12.83], [-3.75, 5.03, 12.83], [-0.01, 1.24, 13.74], [2.51, 6.58, 13.74], [0.01, 9.19, 14.21], [-2.51, 3.85, 14.21], [1.23, 7.64, 15.12], [3.75, 5.4, 15.12], [1.86, 5.86, 16.06], [-0.66, 1.96, 16.06], [-0.66, 4.57, 16.88], [1.86, 8.47, 16.88], [-1.29, 2.79, 17.81], [-3.81, 5.03, 17.81], [2.53, 6.46, 18.72], [0.01, 6.58, 18.72], [-2.53, 3.97, 19.19], [-0.01, 3.85, 19.19], [1.29, 7.64, 20.11], [3.81, 5.4, 20.11], [0.63, 5.88, 21.09], [3.15, 7.16, 21.08], [-1.89, 4.56, 21.88], [0.63, 8.48, 21.89], [-1.23, 2.82, 22.79], [-3.75, 5.01, 22.8], [0.03, 1.3, 23.71], [2.55, 6.53, 23.7], [0.01, 9.22, 24.28], [-2.51, 3.82, 24.25], [1.23, 7.56, 25.1], [3.73, 5.5, 25.05], [2.15, 6.11, 26.16], [-0.37, 1.67, 26.17], [2.57, 6.42, 37.94], [3.58, 4.33, 35.51], [2.58, 6.43, 33.09], [3.53, 4.36, 30.8], [2.41, 6.42, 28.53], [-4.48, 5.38, 37.94], [1.57, 8.51, 35.51], [-4.47, 5.39, 33.09], [1.54, 8.48, 30.86], [-3.65, 4.74, 27.74], [1.57, 3.29, 37.94], [-2.46, 6.42, 35.51], [1.57, 3.3, 33.09], [-2.67, 6.17, 30.19], [1.94, 3.5, 28.25], [-0.45, 7.47, 37.94], [0.56, 5.38, 35.51], [-0.44, 7.47, 33.09], [0.26, 5.36, 30.6], [-0.43, 7.55, 28.28], [-1.45, 4.34, 37.94], [-0.45, 2.25, 35.51], [-1.45, 4.34, 33.09], [-0.36, 2.25, 30.5], [-0.89, 3.42, 27.59]], "relaxed_positions_A": [[-0.46, 9.62, 6.87], [2.06, 3.42, 6.86], [-1.35, 8.16, 7.87], [1.17, 4.88, 7.87], [-2.55, 6.41, 8.68], [-0.03, 1.41, 8.68], [2.56, 3.92, 9.29], [0.04, 9.11, 9.29], [1.27, 2.38, 10.13], [-1.25, 5.45, 10.13], [0.63, 0.66, 11.07], [-1.88, 7.16, 11.07], [3.17, 4.57, 11.88], [0.65, 3.25, 11.89], [-1.23, 8.0, 12.83], [1.29, 5.03, 12.83], [-0.01, 6.46, 13.74], [-2.53, 6.58, 13.74], [0.01, 3.97, 14.21], [2.53, 3.85, 14.21], [1.23, 2.42, 15.12], [-1.29, 5.4, 15.12], [-3.18, 5.86, 16.06], [-0.66, 7.18, 16.06], [4.37, 4.57, 16.88], [1.86, 3.25, 16.88], [-1.29, 8.0, 17.81], [1.23, 5.03, 17.81], [-2.51, 6.46, 18.72], [0.01, 1.36, 18.72], [2.51, 3.97, 19.19], [-0.01, 9.06, 19.19], [1.29, 2.42, 20.11], [-1.23, 5.4, 20.11], [0.65, 0.65, 21.05], [-1.86, 7.18, 21.05], [3.16, 4.56, 21.87], [0.65, 3.26, 21.86], [-1.23, 8.03, 22.8], [1.28, 5.01, 22.8], [0.04, 6.51, 23.7], [-2.49, 6.54, 23.67], [-0.0, 3.99, 24.2], [2.52, 3.83, 24.24], [1.24, 2.35, 25.1], [-1.29, 5.46, 25.09], [-2.95, 6.06, 26.09], [-0.42, 6.94, 26.14], [-0.46, 4.41, 6.87], [-2.98, 3.42, 6.86], [-1.35, 2.94, 7.87], [-3.86, 4.88, 7.87], [2.49, 6.41, 8.68], [-0.03, 6.62, 8.68], [-2.48, 3.92, 9.29], [0.04, 3.9, 9.29], [1.27, 7.59, 10.13], [3.79, 5.45, 10.13], [0.63, 5.87, 11.07], [3.15, 7.16, 11.07], [-1.86, 4.57, 11.88], [0.65, 8.46, 11.89], [-1.23, 2.79, 12.83], [-3.75, 5.03, 12.83], [-0.01, 1.24, 13.74], [2.51, 6.58, 13.74], [0.01, 9.19, 14.21], [-2.51, 3.85, 14.21], [1.23, 7.64, 15.12], [3.75, 5.4, 15.12], [1.86, 5.86, 16.06], [-0.66, 1.96, 16.06], [-0.66, 4.57, 16.88], [1.86, 8.47, 16.88], [-1.29, 2.79, 17.81], [-3.81, 5.03, 17.81], [2.53, 6.46, 18.72], [0.01, 6.58, 18.72], [-2.53, 3.97, 19.19], [-0.01, 3.85, 19.19], [1.29, 7.64, 20.11], [3.81, 5.4, 20.11], [0.65, 5.86, 21.06], [3.17, 7.17, 21.05], [-1.87, 4.56, 21.85], [0.65, 8.47, 21.86], [-1.23, 2.82, 22.79], [-3.75, 5.01, 22.8], [0.03, 1.29, 23.68], [2.56, 6.54, 23.68], [-0.01, 9.22, 24.21], [-2.53, 3.82, 24.2], [1.23, 7.57, 25.12], [3.74, 5.49, 25.06], [2.14, 6.1, 26.13], [-0.41, 1.72, 26.12], [2.59, 6.18, 38.23], [3.59, 4.09, 35.8], [2.59, 6.18, 33.39], [3.55, 4.38, 30.82], [2.31, 6.38, 28.56], [-4.46, 5.14, 38.23], [1.58, 8.26, 35.8], [-4.46, 5.14, 33.39], [1.52, 8.32, 30.93], [-3.78, 4.58, 27.59], [1.58, 3.05, 38.23], [-2.45, 6.18, 35.8], [1.58, 3.06, 33.39], [-2.8, 5.99, 30.02], [1.82, 3.49, 28.26], [-0.43, 7.22, 38.23], [0.57, 5.13, 35.8], [-0.43, 7.23, 33.39], [0.1, 5.26, 30.79], [-0.54, 7.46, 28.33], [-1.44, 4.09, 38.23], [-0.43, 2.01, 35.8], [-1.44, 4.1, 33.39], [-0.35, 2.22, 30.39], [-0.98, 3.45, 27.54]], "largest_force_eV_per_A": 0.066}, "notes_on_the_results": {"known_limit": "Against measurements of liquid metals on crystals with a gap, this method's works of separation did worse than predicting no change. They are those of ideal, clean faces, and can be many times the measured ones, above all on diamond, SiC and nitrides. ", "warnings": ["The interface has rearranged, moving an atom of In in In by 1.2 Å. The work includes that, and another search could end elsewhere."]}, "run_times": ["structure search with the learned potential PET-MAD and D3 (121 atoms): 192 s on 16 vCPUs (AMD EPYC).", "r²SCAN+rVV10 potentials and edges of a bulk crystal in our DFT code (24 atoms): 12 s on 16 vCPUs (Intel Xeon).", "HSE06 band edges of a bulk crystal in our DFT code (24 atoms): 25 s on 60 vCPUs (AMD EPYC).", "r²SCAN+rVV10 relaxation of a slab in our DFT code, 3 runs (25 to 121 atoms): 29 to 300 s each on 16 vCPUs (AMD EPYC).", "r²SCAN+rVV10 single point of a slab in our DFT code (121 atoms): 278 s on 60 vCPUs (AMD EPYC).", "r²SCAN+rVV10 single point of a slab in our DFT code, 2 runs (25 to 96 atoms): 38 to 278 s each on 16 vCPUs (AMD EPYC)."]}